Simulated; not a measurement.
{"property": "segregation of a dopant, solute or vacancy to a planar fault", "host": "GaP", "host_structure": "zinc-blende", "fault": "intrinsic stacking fault on (1 1 1)", "guest": "a vacancy of P, at a charge of +1", "series": ["Guests on sites of P at the intrinsic stacking fault on (1 1 1) in zinc-blende GaP"], "definition": "A segregation energy is that of the cell with the guest at a site, less that with it at the reference, 12.2 Å from the fault's middle. A negative one means that the fault binds the guest. The cell has a uniform background of opposite charge, and no free carriers. The record is for this charge alone, which needn't be the stable one. The fault is polar: in r²SCAN an electron's potential energy steps by −0.003 eV across it, as the height rises towards the cation face. So a positive guest lies 0.003 eV higher anywhere above the fault, until free carriers screen the step. Its energies are shifted to count from the crystal on the other side, with the repeated cell's own field taken out. Every method takes r²SCAN's step, so they agree more than they otherwise would. ", "method": "r²SCAN in VASP 6.6.1, with plane waves and PAW, in a fixed periodic cell of 192 sites, in which the faults lie 25 Å apart and the guest 13.4 Å from its images. The learned potential PET-MAD, which knows no charge, relaxed 18 starts, with the guest or its neighbours pushed off each site. r²SCAN relaxed every atom, from each ideal site, shaken and without symmetry. It took the PAW files P and Ga, and our own optimiser moved the atoms. Any Bader charges are critic2's, on VASP's grid, and any moments are within the PAW spheres. The plane waves had a cutoff of 350 eV, with Gaussian smearing of 0.01 eV, and energies are taken to zero width. The k-mesh was 2×2×1, shifted off Γ. Each final structure was run with and without spin, unless it had closed shells and a gap of over 0.4 eV, and the lower state kept. HSE06 and PBEsol repeated the main sites as single points on r²SCAN's structures, at 350 and 350 eV. The structures were scaled by 1.001 for PBEsol, which brings the pure host to that functional's own volume. HSE06 began from r²SCAN's spin, at the one k-point (¼, ¼, ¼) and with a coarser grid for the orbitals, and its energies add r²SCAN's change from those to its own mesh and grid. There is no spin–orbit coupling, and no vibration or temperature. Neighbours are listed out to 2.89 Å, or to 1.22 times the nearest one's distance if that is more. The clean fault's and the perfect crystal's values are from smaller cells, with their own meshes and cutoffs. VASP's warning BRMIX is harmless where it comes from starting a charged cell with neutral atoms' densities.", "known_errors": "No segregation energy has been checked against a measurement. Wider or longer cells moved ten guests' energies by 0.003 eV (3%) on average, and at most by 0.019. A search with about three times the starts, and harder shakes, changed one of 32 cases drawn at random by over 0.01 eV: an interstitial H, by 0.08. None of those guests had a lone pair. Any checks and tests that are quoted were made in another program, our DFT code, on like cells. On 33 cases in semiconductors, the two programs' segregation energies differed on average by 0.005 eV (2%) in r²SCAN and 0.004 (2%) in HSE06, and at most by 0.04 of 1.5 eV.", "doubts": ["Some of these results are doubtful; see the notes after them."], "segregation_energy_on_the_site_nearest_the_fault's_middle_eV": {"r2SCAN": -0.077, "HSE06": -0.079, "PBEsol": -0.079}, "agreement": "The methods agree on the sign. They span 0.002, or 3% of their mean size.", "sites": [{"height_ang": -0.4, "segregation_energy_eV": {"r2SCAN": -0.077, "HSE06": -0.079, "PBEsol": -0.079}, "r2SCAN": {"without_the_guest": {"stacking": "hexagonal", "neighbours_ang": "3 Ga at 2.369, 1 Ga at 2.377"}, "neighbours_ang": "1 Ga at 2.225, 1 Ga at 2.278, 1 Ga at 2.290, 1 Ga at 2.624", "gap_on_a_mesh_that_misses_the_band_edges_eV": 1.44}}, {"height_ang": 2.78, "segregation_energy_eV": {"r2SCAN": -0.006, "HSE06": -0.015, "PBEsol": -0.014}, "r2SCAN": {"without_the_guest": {"stacking": "hexagonal", "neighbours_ang": "3 Ga at 2.368, 1 Ga at 2.377"}, "neighbours_ang": "1 Ga at 2.145, 2 Ga at 2.356, 1 Ga at 2.489", "gap_on_a_mesh_that_misses_the_band_edges_eV": 1.39}}, {"height_ang": -3.57, "segregation_energy_eV": {"r2SCAN": -0.043}, "r2SCAN": {"without_the_guest": {"stacking": "cubic", "neighbours_ang": "4 Ga at 2.368"}, "neighbours_ang": "1 Ga at 2.263, 1 Ga at 2.274, 1 Ga at 2.296, 1 Ga at 2.555", "gap_on_a_mesh_that_misses_the_band_edges_eV": 1.43}}, {"height_ang": 5.93, "segregation_energy_eV": {"r2SCAN": 0.002}, "r2SCAN": {"without_the_guest": {"stacking": "cubic", "neighbours_ang": "4 Ga at 2.367"}, "neighbours_ang": "1 Ga at 2.020, 1 Ga at 2.059, 2 Ga at 2.683", "gap_on_a_mesh_that_misses_the_band_edges_eV": 1.39}}, {"height_ang": -9.88, "segregation_energy_eV": {"r2SCAN": 0.0}, "r2SCAN": {"without_the_guest": {"stacking": "cubic", "neighbours_ang": "4 Ga at 2.367"}, "neighbours_ang": "1 Ga at 2.281, 1 Ga at 2.321, 1 Ga at 2.336, 1 Ga at 2.406", "gap_on_a_mesh_that_misses_the_band_edges_eV": 1.36}}, {"height_ang": 12.24, "role": "the reference", "stands_at_eV": 0.003, "r2SCAN": {"without_the_guest": {"stacking": "cubic", "neighbours_ang": "4 Ga at 2.367"}, "neighbours_ang": "1 Ga at 2.314, 2 Ga at 2.340, 1 Ga at 2.346", "gap_on_a_mesh_that_misses_the_band_edges_eV": 1.35}}], "clean_fault_r2SCAN": {"energy_mJ_per_m2": 45.1, "expansion_along_the_normal_ang": 0.031, "volume_for_each_site_ang3": 20.44}, "perfect_crystal_r2SCAN": {"space_group": "F-43m (216)", "unstrained_cell_to_which_the_indices_refer": {"a_ang": 5.466, "b_ang": 5.466, "c_ang": 5.466, "alpha": 90.0, "beta": 90.0, "gamma": 90.0}, "bulk_modulus_at_fixed_shape_and_sites_GPa": 91, "unstrained_gap_on_its_own_denser_mesh_eV": 1.9}, "structures_r2SCAN": {"about": "The atoms are those nearest the guest, in Å from it, with z along the fault's normal.", "cell_ang": [[11.596, -6.695, 0.0], [0.0, 13.39, 0.0], [0.0, 0.0, 25.28]], "at_a_height_of_-0.4_ang": ["Ga -1.800 1.042 0.792", "Ga 1.840 1.074 0.808", "Ga -0.008 -2.141 0.812", "Ga -0.004 0.004 -2.624", "P -3.802 -0.005 0.004", "P -1.896 3.298 0.003", "P 3.806 -0.006 0.002", "P 1.912 -3.294 0.002", "P 1.897 3.312 0.001", "P -1.920 -3.299 0.001", "P -1.909 1.103 3.161", "P 1.911 1.105 3.170", "P -0.001 -2.207 3.172", "P -0.003 -2.257 -3.156", "P 1.954 1.131 -3.157", "P -1.961 1.132 -3.159", "Ga -0.002 0.003 4.017"], "at_the_reference": ["Ga 1.890 -1.091 0.772", "Ga -1.907 -1.104 0.782", "Ga 0.003 -0.003 -2.342", "Ga 0.003 2.211 0.785", "P 1.905 -1.099 3.131", "P -1.924 1.110 -3.119", "P 3.831 0.010 -0.006", "P 1.907 -3.322 -0.007", "P -1.906 -1.100 3.137", "P 1.927 1.111 -3.120", "P 0.001 2.201 3.138", "P 0.000 -2.225 -3.121", "P -3.833 0.011 -0.007", "P -1.926 3.315 -0.007", "P -1.907 -3.328 -0.008", "P 1.930 3.317 -0.008"]}, "notes_on_the_results": {"doubts": ["The lowest form found isn't the same at every site, so a lower one may have been missed at some."]}, "run_times": ["r²SCAN relaxation of the perfect crystal, in VASP (2 atoms): 101 s on 16 vCPUs (AMD EPYC).", "r²SCAN relaxation of a fault, with single points of it and of the perfect crystal, in VASP, 2 runs (16 to 28 atoms): 379 to 705 s each on 32 vCPUs (AMD EPYC).", "a search of a guest's sites and forms on the learned potential PET-MAD (192 atoms): 73 s on 16 vCPUs (AMD EPYC).", "r²SCAN runs of the wide cell without a guest, in VASP, 2 runs (192 atoms): 589 to 2,044 s each on 32 vCPUs (AMD EPYC).", "r²SCAN relaxation and single point of a guest at one site, in VASP, 6 runs (191 atoms): 1,004 to 3,085 s each on 32 vCPUs (AMD EPYC, Intel Xeon).", "HSE06 single points on r²SCAN's structures, in VASP, 3 runs (191 atoms): 1,284 to 2,101 s each on 32 vCPUs (AMD EPYC).", "PBEsol search for the perfect crystal's volume, in VASP (2 atoms): 11 s on 16 vCPUs (AMD EPYC).", "PBEsol single points on r²SCAN's structures, in VASP, 3 runs (191 atoms): 202 to 236 s each on 32 vCPUs (AMD EPYC, Intel Xeon)."]}